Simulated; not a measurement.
{"property": "local vibrational modes of a defect", "host": "hafnon, HfSiO₄", "formula": "HfSiO4", "defect": "Si on a site of Hf paired with Y on a site of Hf", "symbol": "Si_Hf–Y_Hf", "charge": "-2", "space_group_of_the_host": "I4_1/amd", "series": ["Local modes of Si on a site of Hf paired with another defect, in hafnon, HfSiO₄", "Local modes of Si_Hf–Y_Hf in hafnon, HfSiO₄, by charge", "Local modes of Si_Hf–Y_Hf(-2) across hosts"], "method": "Every value is calculated by DFT, and not measured, in the plane-wave PAW program VASP 6.6.1, and is in the meta-GGA r²SCAN unless it's under another method's name. The cell has 96 sites, on the lattice of r²SCAN in our DFT code, with one mean-value k-point, a cutoff of 500 eV and the PAW files Hf_sv_GW, O_GW_new, Si and Y_sv. Its charge has a uniform background, and its forces no correction for that. Each run began with a rough one in PBEsol, from neutral atoms, whose mismatch in charge can set off a BRMIX warning there. The form and spin that it starts from were the lowest at this charge in HSE06, in a search of many sites, shapes and spins in our DFT code, on an earlier build, in which this charge is stable for some Fermi levels. That leaves out states whose carrier spreads into the host's bands. Such a search misses a lower form in about 4% of cases. r²SCAN relaxed that start, and moved the light atom (Si#1) by ±0.02 Å along three axes. The other force constants began as the perfect supercell's in r²SCAN, with guessed springs for new bonds. Those that a local mode needs were then calculated, by further moves along it, until at least 95% of it lay along calculated moves. That analysis is by our own code. To compare methods, the screened hybrid HSE06 and the GGAs PBEsol and RPBE were each set to relax the defect in that cell, and to move one light atom there along its stiffest axis. All keep that one lattice. Each method's own would change its values. There is no dispersion term, spin–orbit coupling, temperature or zero-point expansion of the lattice.", "lab_check": "For modes of heavier atoms, r²SCAN passed a check against 45 measured lines in semiconductors, with none in an oxide. It found no mode for one. Its harmonic values of the rest were 2.0% off on average and 9% at worst, and its changes between defects in one host were 8% off, with the right sign in 269 of the 270 that were over 3%. HSE06 was about 2% off, and PBEsol and RPBE 3 to 4% too low. Over both H and heavier atoms, 45 isotope shifts were 4.6% off. Most of the measured lines were read in abstracts, reviews and tables, and no mode in a gap of the host's bands was among them.", "known_error": "In 95 defects in oxides, nitrides and other crystals with wide gaps, a cell of about twice this size changed local modes by 0.5% on average and 2.6% at most, but for one that relaxed otherwise. A 2×2×2 k-mesh changed those of about 120 defects by 0.2% on average and 3% at most. Harder PAW files at 950 eV changed 115 defects' modes by 0.5% on average and 7% at most. Moving every atom changed three defects' by at most 0.2%. A mode near a band's edge can count as local in one cell and not in another, and one can be missed if it's weakly localised, above all in a gap, or if it lies mostly on a displaced neighbour. Under 1,000 cm⁻¹ HSE06's values, which come from its forces, are now and then rough. ", "definitions": "A local mode here lies outside the perfect crystal's phonon bands (over 1% above their top, or in a gap and 2.5% clear of them), and has at least 30% of its kinetic energy on the light atoms and their neighbours. The defect's other atoms may have modes of their own, which are given apart, and only where they were calculated and lie over 2% above the bands. The point group is that of the atoms within about 3 Å of the defect, to 0.05 Å. Modes that it makes degenerate are given as one, at their mean, since the cell's shape and its k-points can split them, and can lower the point group too. Wavenumbers are harmonic unless they're called anharmonic, and are for each element's commonest isotope. Whether a mode shows in infrared absorption or Raman scattering isn't calculated. A light atom's force constants and own wavenumbers are with every other atom held, along its three principal axes, and aren't lines of a spectrum. Its quartiles are those of the wavenumbers among which its kinetic energy along that axis is shared once all atoms move. Inside the host's bands these are rough, since they rest mostly on the perfect crystal's force constants, and are no sharp lines. A small v is a vacancy.", "structure_in_r²SCAN": {"shape": "One Si lies 0.59 Å from an 8-fold site of Hf, with 3 O at 1.70 to 1.75 Å. One Y lies on an 8-fold site of Hf, with 8 O at 2.17 to 2.41 Å. Those two atoms are 3.20 Å apart.", "point_group": "C1", "atoms_Å": {"Si#1": "0.000 0.000 0.000", "O#2": "-0.192 -1.553 -0.668", "O#3": "1.704 0.297 0.201", "O#4": "-0.235 -0.613 1.619", "Y#5": "-0.321 -2.897 1.325"}, "largest_force_left_eV/Å": 0.008}, "electrons_in_r²SCAN": {"net_spin_μB": 1, "moments_in_the_atoms'_spheres_μB": {"Si#1": 0.41}, "least_gap_within_one_spin_at_the_k_point_eV": 3.07, "energies_of_other_net_spins_above_it_unrelaxed_eV": {"3 μB": 5.82}}, "top_of_the_host's_phonon_bands_in_r²SCAN": "1117 cm⁻¹, from the force constants of a perfect cell of 180 sites. Those lack the long-range field of the longest longitudinal optical waves, which may lie higher, or in a gap. Without that field a gap among the optical bands can also close, and a mode in it then isn't listed.", "local_modes": "In r²SCAN none was found about Si#1, whose motion is shared among the host's own modes, or only weakly localised.", "light_atoms_in_r²SCAN": [{"atom": "Si#1", "neighbours_Å": {"O#2": 1.701, "O#3": 1.741, "O#4": 1.747}, "principal_axes": [{"axis": "0.43 0.83 0.36", "force_constant_eV/Å²": 25.0, "own_wavenumber_cm⁻¹": 493, "quartiles_cm⁻¹": [300, 450, 570]}, {"axis": "0.05 0.38 -0.92", "force_constant_eV/Å²": 18.6, "own_wavenumber_cm⁻¹": 426, "quartiles_cm⁻¹": [200, 320, 570]}, {"axis": "0.90 -0.42 -0.12", "force_constant_eV/Å²": 15.0, "own_wavenumber_cm⁻¹": 382, "quartiles_cm⁻¹": [200, 320, 430]}]}], "own_wavenumber_of_Si#1_along_its_stiffest_axis": {"by_method_cm⁻¹": {"r²SCAN": 493, "HSE06": 499, "PBEsol": 434, "RPBE": 431}, "methods'_range_as_%_of_their_mean": 14.6}, "bonds_by_method_Å": {"mean from Si#1 to O#2, O#3 and O#4": {"r²SCAN": 1.73, "HSE06": 1.724, "PBEsol": 1.768, "RPBE": 1.769}}, "host_crystal": {"primitive_cell_Å": ["3.2906 3.2906 2.9854", "-3.2906 -3.2906 2.9854", "3.2906 -3.2906 -2.9854"], "supercell_matrices": {"96 sites": [[-2, 0, 0], [0, 0, -2], [-2, -2, -2]]}}, "run_times": ["r²SCAN relaxation, force constants and local modes, in VASP, in the small cell (96 atoms): 3,120 s on 16 vCPUs (AMD EPYC).", "HSE06 relaxation and displacements, in VASP, in the small cell (96 atoms): 4,497 s on 32 vCPUs (AMD EPYC).", "PBEsol relaxation and displacements, in VASP, in the small cell (96 atoms): 1,063 s on 16 vCPUs (Intel Xeon).", "RPBE relaxation and displacements, in VASP, in the small cell (96 atoms): 1,117 s on 16 vCPUs (AMD EPYC).", "r²SCAN single point at another spin, in VASP, in the small cell (96 atoms): 328 s on 16 vCPUs (AMD EPYC)."]}